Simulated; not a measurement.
{"formula": "TaVGe", "space_group": "Pnma", "property": "plasma frequency and Fermi velocity", "method": {"name": "r²SCAN", "program": "The DFT code and BoltzTraP2 26.3.1", "known_error": "In our tests on 28 metals, its plasma frequencies missed the measured ones by 13% in the median and were mostly too high, most of all in the magnets Fe and FeSn, at 1.7 and 2.6 times the measured."}, "notes": ["BoltzTraP2 interpolated the bands from 500 irreducible k-points. The sums over the Fermi surface are at 300 K, without spin–orbit coupling. The plasma frequency is Drude's, unscreened. All electrons are taken to have one mean free path λ, which isn't calculated. Correlations that make electrons heavier are left out."], "values": {"plasma_frequency_eV": 2.89, "rms_fermi_velocity_1e5_m_per_s": 3.6, "resistivity_times_mean_free_path_1e-16_ohm_m2": 22.7, "lowest_plasma_frequency_eV": 2.42, "highest_plasma_frequency_eV": 3.12, "resistivity_times_mean_free_path_along_best_axis_1e-16_ohm_m2": 20.1, "resistivity_times_mean_free_path_along_worst_axis_1e-16_ohm_m2": 30.0}, "structure": {"cell": {"a": 6.595, "b": 3.44, "c": 8.003}, "sites": [["Ta", "4c", 0.0507, 0.25, 0.1666], ["V", "4c", 0.1296, 0.25, 0.5604], ["Ge", "4c", 0.2508, 0.25, 0.8615]], "relaxed_in": "r²SCAN", "starting_structure": "a guess, made by putting other elements into another crystal's structure, and relaxing or resizing it with learned potentials"}, "ground_state": {"method": "r²SCAN", "program": "dft", "energy_above_hull_meV_per_atom": 0, "magnetic_order": "none"}, "notes_on_the_results": {"notes": ["The plasma frequency is 3.12 eV along c, 3.07 along a and 2.42 along b, with a root mean square of 2.89. On their own k-mesh, these sums have 0.37 states per eV and atom at the Fermi level.", "The resistivity times λ is 20.1 × 10⁻¹⁶ Ω m² along c, 20.5 along a and 30.0 along b, with a harmonic mean of 22.7."]}, "run_times": {"this_property": ["r²SCAN single point with band energies, 5 runs (12 atoms, 240 k-points): from 11 s (bands at 84 k-points) to 24 s (bands at 500 k-points) on 16 vCPUs, summing to 86 s.", "BoltzTraP2, band interpolation and Boltzmann transport, 3 runs (12 atoms): from 4 s (8 bands, 84 irreducible k-points) to 6 s (8 bands, 500 irreducible k-points) on 4 vCPUs (AMD EPYC), summing to 14 s.", "Together these used 24 vCPU-minutes."]}}